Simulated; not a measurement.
{"series": "Reactions with CH3OH in the gas: protolysis, by its H–CH3O, at a precursor's CH3", "what_changes": "the precursor, which may be a fragment of one or the product of its earlier exchanges, and may never have been made", "about": "These values are gathered from the members' own records, and the series may have further members that aren't given here. A pair of members is compared in the methods that have both. The methods disagree on it if two put it in opposite orders, each by more than any stated margin, and it's otherwise too close to tell if one is within that margin. Signs are counted likewise. A percentage is null where the mean size is within the margin. Agreement between methods doesn't show that they're right.", "quantities": [{"quantity": "the reaction's enthalpy at 298 K, in kJ/mol", "methods_and_checks": ["Single points in def2-TZVPD in PySCF, on ωB97X-D3(BJ) structures (or in a few cases ωB97X-V's) that the learned potential OrbMol-v2 proposed, with harmonic thermal terms. Each is one reaction of free molecules in the gas, which was listed by rule, and the pair may react faster in another way. Against measurements on small molecules, ωB97M-V missed three of our five marks. Its reaction enthalpies are off by 7 kJ/mol on average (8%) in 27 cases with no transition metal, which passed, and by 20 (24%) in 14 with one, which missed. Its 16 rates of abstraction are off threefold on average, which passed. Its 12 other rates are off twentyfold, and their changes between like cases by 106%, which missed. The worst are its only two of transition metals: Ti(NMe2)4 with NH3 is ten million times too slow, for no known reason, and Fe(CO)4 with H2, which changes spin, 20,000 times too fast. Its 20 activation energies are off by 7 kJ/mol (42%), which missed. In that order CCSD(T), which lacks that Ti case, is off by 6%, 16%, elevenfold, eightfold and 21%. Four more cases have no calculated rate. Nearly all the rates are of silanes and germanes, and none is of Mo, W, Ru, Rh or Ir, nor of an exchange between centres, a silylation, an addition to an oxo or a transfer of O."], "members": [{"member": "Al(CH3)2Cl + CH3OH → Al(CH3O)(CH3)Cl + CH4", "note": "Its own record has doubts.", "ωB97M-V": -139.3, "PW6B95-D3(BJ)": -141.8, "PBE0-D3(BJ)": -133.5, "r²SCAN-D4": -143.8}, {"member": "Al(CH3)3 + CH3OH → Al(CH3O)(CH3)2 + CH4", "note": "Its own record has doubts.", "ωB97M-V": -145.6, "PW6B95-D3(BJ)": -147.9, "PBE0-D3(BJ)": -139.8, "r²SCAN-D4": -150.0}, {"member": "Al(CH3CH(CH3)O)(CH3)2 + CH3OH → Al(CH3CH(CH3)O)(CH3O)(CH3) + CH4", "note": "Its own record has doubts.", "ωB97M-V": -137.1, "PW6B95-D3(BJ)": -140.5, "PBE0-D3(BJ)": -131.8, "r²SCAN-D4": -141.4}, {"member": "Al(CH3CH(CH3)O)(CH3O)(CH3) + CH3OH → Al(CH3CH(CH3)O)(CH3O)2 + CH4", "note": "Its own record has doubts.", "ωB97M-V": -127.9, "PW6B95-D3(BJ)": -130.5, "PBE0-D3(BJ)": -122.7, "r²SCAN-D4": -133.0}, {"member": "Al(CH3O)(CH3)2 + CH3OH → Al(CH3O)2(CH3) + CH4", "note": "Its own record has doubts.", "ωB97M-V": -137.3, "PW6B95-D3(BJ)": -139.8, "PBE0-D3(BJ)": -131.9, "r²SCAN-D4": -141.7}, {"member": "Al(CH3O)(CH3)Cl + CH3OH → Al(CH3O)2Cl + CH4", "note": "Its own record has doubts.", "ωB97M-V": -120.3, "PW6B95-D3(BJ)": -123.1, "PBE0-D3(BJ)": -115.2, "r²SCAN-D4": -125.5}, {"member": "Al(CH3O)2(CH3) + CH3OH → Al(CH3O)3 + CH4", "note": "Its own record has doubts.", "ωB97M-V": -125.4, "PW6B95-D3(BJ)": -128.2, "PBE0-D3(BJ)": -120.3, "r²SCAN-D4": -130.1}, {"member": "AlH(CH3)2 + CH3OH → AlH(CH3O)(CH3) + CH4", "note": "Its own record has doubts.", "ωB97M-V": -145.0, "PW6B95-D3(BJ)": -147.4, "PBE0-D3(BJ)": -139.2, "r²SCAN-D4": -149.3}, {"member": "AlH(CH3O)(CH3) + CH3OH → AlH(CH3O)2 + CH4", "note": "Its own record has doubts.", "ωB97M-V": -135.4, "PW6B95-D3(BJ)": -138.0, "PBE0-D3(BJ)": -129.9, "r²SCAN-D4": -139.7}, {"member": "B(CH3)(OCH3)2 + CH3OH → B(OCH3)3 + CH4", "ωB97M-V": -124.0, "PW6B95-D3(BJ)": -126.6, "PBE0-D3(BJ)": -119.0, "r²SCAN-D4": -126.9}, {"member": "B(CH3)2(OCH3) + CH3OH → B(CH3)(OCH3)2 + CH4", "ωB97M-V": -136.3, "PW6B95-D3(BJ)": -139.3, "PBE0-D3(BJ)": -131.3, "r²SCAN-D4": -139.3}, {"member": "B(CH3)3 + CH3OH → B(CH3)2(OCH3) + CH4", "ωB97M-V": -143.2, "PW6B95-D3(BJ)": -147.0, "PBE0-D3(BJ)": -138.0, "r²SCAN-D4": -145.1}, {"member": "Ga(CH3)3 + CH3OH → Ga(CH3O)(CH3)2 + CH4", "ωB97M-V": -87.9, "PW6B95-D3(BJ)": -91.4, "PBE0-D3(BJ)": -84.5, "r²SCAN-D4": -95.3}, {"member": "Ga(CH3O)(CH3)2 + CH3OH → Ga(CH3O)2(CH3) + CH4", "ωB97M-V": -71.5, "PW6B95-D3(BJ)": -74.5, "PBE0-D3(BJ)": -68.1, "r²SCAN-D4": -77.9}, {"member": "Ga(CH3O)2(CH3) + CH3OH → Ga(CH3O)3 + CH4", "ωB97M-V": -49.0, "PW6B95-D3(BJ)": -51.7, "PBE0-D3(BJ)": -45.7, "r²SCAN-D4": -54.8}, {"member": "In(CH3)3 + CH3OH → In(CH3O)(CH3)2 + CH4", "ωB97M-V": -68.6, "PW6B95-D3(BJ)": -72.8, "PBE0-D3(BJ)": -66.5, "r²SCAN-D4": -78.9}, {"member": "In(CH3O)(CH3)2 + CH3OH → In(CH3O)2(CH3) + CH4", "ωB97M-V": -45.2, "PW6B95-D3(BJ)": -49.4, "PBE0-D3(BJ)": -42.6, "r²SCAN-D4": -51.9}, {"member": "In(CH3O)2(CH3) + CH3OH → In(CH3O)3 + CH4", "ωB97M-V": -20.9, "PW6B95-D3(BJ)": -22.2, "PBE0-D3(BJ)": -18.3, "r²SCAN-D4": -30.1}, {"member": "Nb(CH3)3Cl2 + CH3OH → Nb(CH3O)(CH3)2Cl2 + CH4", "ωB97M-V": -168.9, "PW6B95-D3(BJ)": -173.2, "PBE0-D3(BJ)": -167.4, "r²SCAN-D4": -179.4}, {"member": "Pt(CH3)2(CO)2 + CH3OH → Pt(CH3O)(CH3)(CO)2 + CH4", "ωB97M-V": -12.0, "PW6B95-D3(BJ)": -19.5, "PBE0-D3(BJ)": -12.3, "r²SCAN-D4": -28.3}, {"member": "Pt(CH3)2(cod) + CH3OH → Pt(CH3O)(CH3)(cod) + CH4 (cod is 1,5-cyclooctadiene, C8H12)", "ωB97M-V": -26.5, "PW6B95-D3(BJ)": -33.1, "PBE0-D3(BJ)": -26.9, "r²SCAN-D4": -41.3}, {"member": "Pt(CH3)3Cp + CH3OH → Pt(CH3O)(CH3)2Cp + CH4 (Cp is cyclopentadienyl, C5H5)", "ωB97M-V": 25.4, "PW6B95-D3(BJ)": 19.9, "PBE0-D3(BJ)": 26.6, "r²SCAN-D4": 10.4}, {"member": "Pt(CH3O)(CH3)(CO)2 + CH3OH → Pt(CH3O)2(CO)2 + CH4", "note": "Its own record has doubts.", "ωB97M-V": 6.0, "PW6B95-D3(BJ)": -1.6, "PBE0-D3(BJ)": 1.7, "r²SCAN-D4": -18.7}, {"member": "Pt(CH3O)(CH3)(cod) + CH3OH → Pt(CH3O)2(cod) + CH4 (cod is 1,5-cyclooctadiene, C8H12)", "note": "Its own record has doubts.", "ωB97M-V": -6.1, "PBE0-D3(BJ)": -8.9, "r²SCAN-D4": -24.8}, {"member": "Pt(CH3O)(CH3)2Cp + CH3OH → Pt(CH3O)2(CH3)Cp + CH4 (Cp is cyclopentadienyl, C5H5)", "note": "Its own record has doubts.", "ωB97M-V": 33.6, "PW6B95-D3(BJ)": 26.8, "PBE0-D3(BJ)": 32.5, "r²SCAN-D4": 15.5}, {"member": "Pt(CH3O)(MeCp)(CH3)2 + CH3OH → Pt(CH3O)2(MeCp)(CH3) + CH4 (MeCp is methylcyclopentadienyl, C6H7)", "note": "Its own record has doubts.", "ωB97M-V": 27.3, "PW6B95-D3(BJ)": 19.6, "PBE0-D3(BJ)": 26.6, "r²SCAN-D4": 10.1}, {"member": "Pt(CH3O)2(CH3)Cp + CH3OH → Pt(CH3O)3Cp + CH4 (Cp is cyclopentadienyl, C5H5)", "note": "Its own record has doubts.", "ωB97M-V": 39.5, "PW6B95-D3(BJ)": 31.1, "PBE0-D3(BJ)": 37.3, "r²SCAN-D4": 19.3}, {"member": "Pt(MeCp)(CH3)3 + CH3OH → Pt(CH3O)(MeCp)(CH3)2 + CH4 (MeCp is methylcyclopentadienyl, C6H7)", "note": "Its own record has doubts.", "ωB97M-V": 23.5, "PW6B95-D3(BJ)": 17.2, "PBE0-D3(BJ)": 24.2, "r²SCAN-D4": 7.2}, {"member": "Ru(CH3)Cp(CO)2 + CH3OH → Ru(CH3O)Cp(CO)2 + CH4 (Cp is cyclopentadienyl, C5H5)", "ωB97M-V": 5.7, "PW6B95-D3(BJ)": 1.3, "PBE0-D3(BJ)": 9.4, "r²SCAN-D4": -8.0}, {"member": "Si(CH3)(N(CH3)2)(OCH3)2 + CH3OH → Si(N(CH3)2)(OCH3)3 + CH4", "ωB97M-V": -116.3, "PW6B95-D3(BJ)": -118.2, "PBE0-D3(BJ)": -108.8, "r²SCAN-D4": -118.6}, {"member": "Si(CH3)(OCH3)3 + CH3OH → Si(OCH3)4 + CH4", "ωB97M-V": -116.4, "PW6B95-D3(BJ)": -117.8, "PBE0-D3(BJ)": -109.2, "r²SCAN-D4": -119.1}, {"member": "Si(CH3)2(N(CH3)2)(OCH3) + CH3OH → Si(CH3)(N(CH3)2)(OCH3)2 + CH4", "ωB97M-V": -119.7, "PW6B95-D3(BJ)": -120.8, "PBE0-D3(BJ)": -112.1, "r²SCAN-D4": -122.5}, {"member": "Si(CH3)2(OCH3)2 + CH3OH → Si(CH3)(OCH3)3 + CH4", "ωB97M-V": -116.1, "PW6B95-D3(BJ)": -117.7, "PBE0-D3(BJ)": -109.0, "r²SCAN-D4": -118.8}, {"member": "Si(CH3)3(N(CH3)2) + CH3OH → Si(CH3)2(N(CH3)2)(OCH3) + CH4", "ωB97M-V": -120.9, "PW6B95-D3(BJ)": -122.5, "PBE0-D3(BJ)": -113.6, "r²SCAN-D4": -123.5}, {"member": "Si(CH3)3(OCH3) + CH3OH → Si(CH3)2(OCH3)2 + CH4", "ωB97M-V": -120.2, "PW6B95-D3(BJ)": -120.9, "PBE0-D3(BJ)": -112.4, "r²SCAN-D4": -122.5}, {"member": "Si(CH3)4 + CH3OH → Si(CH3)3(OCH3) + CH4", "ωB97M-V": -109.0, "PW6B95-D3(BJ)": -110.1, "PBE0-D3(BJ)": -101.5, "r²SCAN-D4": -111.4}, {"member": "SiCl(CH3)(OCH3)2 + CH3OH → SiCl(OCH3)3 + CH4", "ωB97M-V": -110.1, "PW6B95-D3(BJ)": -111.6, "PBE0-D3(BJ)": -102.9, "r²SCAN-D4": -113.0}, {"member": "SiCl(CH3)2(OCH3) + CH3OH → SiCl(CH3)(OCH3)2 + CH4", "ωB97M-V": -114.1, "PW6B95-D3(BJ)": -115.6, "PBE0-D3(BJ)": -106.6, "r²SCAN-D4": -116.8}, {"member": "SiCl(CH3)3 + CH3OH → SiCl(CH3)2(OCH3) + CH4", "ωB97M-V": -111.9, "PW6B95-D3(BJ)": -113.1, "PBE0-D3(BJ)": -104.3, "r²SCAN-D4": -114.4}, {"member": "SiH(CH3)(OCH3)2 + CH3OH → SiH(OCH3)3 + CH4", "ωB97M-V": -114.7, "PW6B95-D3(BJ)": -116.5, "PBE0-D3(BJ)": -107.6, "r²SCAN-D4": -117.5}, {"member": "SiH(CH3)2(OCH3) + CH3OH → SiH(CH3)(OCH3)2 + CH4", "ωB97M-V": -115.8, "PW6B95-D3(BJ)": -116.6, "PBE0-D3(BJ)": -108.0, "r²SCAN-D4": -117.6}, {"member": "SiH(CH3)3 + CH3OH → SiH(CH3)2(OCH3) + CH4", "ωB97M-V": -106.1, "PW6B95-D3(BJ)": -107.1, "PBE0-D3(BJ)": -98.7, "r²SCAN-D4": -108.4}, {"member": "Sn(CH3)4 + CH3OH → Sn(CH3O)(CH3)3 + CH4", "ωB97M-V": -53.9, "PW6B95-D3(BJ)": -56.3, "PBE0-D3(BJ)": -49.9, "r²SCAN-D4": -60.8}, {"member": "Sn(CH3O)(CH3)3 + CH3OH → Sn(CH3O)2(CH3)2 + CH4", "ωB97M-V": -55.3, "PW6B95-D3(BJ)": -57.5, "PBE0-D3(BJ)": -50.8, "r²SCAN-D4": -62.1}, {"member": "Sn(CH3O)2(CH3)2 + CH3OH → Sn(CH3O)3(CH3) + CH4", "ωB97M-V": -43.5, "PW6B95-D3(BJ)": -47.4, "PBE0-D3(BJ)": -38.8, "r²SCAN-D4": -49.4}, {"member": "Sn(CH3O)3(CH3) + CH3OH → Sn(CH3O)4 + CH4", "ωB97M-V": -20.7, "PW6B95-D3(BJ)": -21.5, "PBE0-D3(BJ)": -17.6, "r²SCAN-D4": -28.8}, {"member": "Ta(CH3)3Cl2 + CH3OH → Ta(CH3O)(CH3)2Cl2 + CH4", "ωB97M-V": -175.0, "PW6B95-D3(BJ)": -179.7, "PBE0-D3(BJ)": -171.9, "r²SCAN-D4": -182.5}, {"member": "Ta(CH3O)(CH3)2Cl2 + CH3OH → Ta(CH3O)2(CH3)Cl2 + CH4", "ωB97M-V": -167.5, "PW6B95-D3(BJ)": -171.9, "PBE0-D3(BJ)": -163.9, "r²SCAN-D4": -175.6}, {"member": "Ta(CH3O)2(CH3)Cl2 + CH3OH → Ta(CH3O)3Cl2 + CH4", "ωB97M-V": -153.5, "PW6B95-D3(BJ)": -154.1, "PBE0-D3(BJ)": -146.3, "r²SCAN-D4": -155.2}, {"member": "Ti(CH3)2Cp2 + CH3OH → Ti(CH3O)(CH3)Cp2 + CH4 (Cp is cyclopentadienyl, C5H5)", "ωB97M-V": -145.8, "PW6B95-D3(BJ)": -154.2, "PBE0-D3(BJ)": -147.5, "r²SCAN-D4": -163.8}, {"member": "Ti(CH3)Cl3 + CH3OH → Ti(CH3O)Cl3 + CH4", "ωB97M-V": -169.9, "PW6B95-D3(BJ)": -178.2, "PBE0-D3(BJ)": -173.2, "r²SCAN-D4": -185.3}, {"member": "W(CH3)6 + CH3OH → W(CH3O)(CH3)5 + CH4", "ωB97M-V": -154.9, "PW6B95-D3(BJ)": -159.3, "PBE0-D3(BJ)": -152.5, "r²SCAN-D4": -165.2}, {"member": "Zn(CH3)2 + CH3OH → Zn(CH3O)(CH3) + CH4", "ωB97M-V": -57.1, "PW6B95-D3(BJ)": -60.9, "PBE0-D3(BJ)": -55.5, "r²SCAN-D4": -64.7}], "agreement": {"margin": 4.0, "all methods": {"on_each_member's_sign": {"agree": 51, "disagree": 2}, "on_each_pair's_order": {"agree": 1290, "disagree": 1, "too_close_to_tell": 87}}, "PBE0-D3(BJ) against ωB97M-V": {"on_each_member's_sign": {"agree": 52, "disagree": 0, "too_close_to_tell": 1}, "on_each_pair's_order": {"agree": 1298, "disagree": 0, "too_close_to_tell": 80}, "mean_difference": 3.82, "mean_absolute_difference_as_percent_of_the_mean_size": 4.7, "mean_absolute_difference_in_changes_between_members_as_percent_of_their_mean_size": 5.3}, "r²SCAN-D4 against ωB97M-V": {"on_each_member's_sign": {"agree": 51, "disagree": 2}, "on_each_pair's_order": {"agree": 1290, "disagree": 1, "too_close_to_tell": 87}, "mean_difference": -7.72, "mean_absolute_difference_as_percent_of_the_mean_size": 8.2, "mean_absolute_difference_in_changes_between_members_as_percent_of_their_mean_size": 9.2}, "PW6B95-D3(BJ) against ωB97M-V": {"on_each_member's_sign": {"agree": 50, "disagree": 0, "too_close_to_tell": 2}, "on_each_pair's_order": {"agree": 1245, "disagree": 0, "too_close_to_tell": 81}, "mean_difference": -3.43, "mean_absolute_difference_as_percent_of_the_mean_size": 3.6, "mean_absolute_difference_in_changes_between_members_as_percent_of_their_mean_size": 3.6}}}, {"quantity": "the enthalpy of the fastest path's highest saddle over the free reactants at 298 K, in kJ/mol", "methods_and_checks": ["Single points in def2-TZVPD in PySCF, on ωB97X-D3(BJ) structures (or in a few cases ωB97X-V's) that the learned potential OrbMol-v2 proposed, with harmonic thermal terms. Each is one reaction of free molecules in the gas, which was listed by rule, and the pair may react faster in another way. Against measurements on small molecules, ωB97M-V missed three of our five marks. Its reaction enthalpies are off by 7 kJ/mol on average (8%) in 27 cases with no transition metal, which passed, and by 20 (24%) in 14 with one, which missed. Its 16 rates of abstraction are off threefold on average, which passed. Its 12 other rates are off twentyfold, and their changes between like cases by 106%, which missed. The worst are its only two of transition metals: Ti(NMe2)4 with NH3 is ten million times too slow, for no known reason, and Fe(CO)4 with H2, which changes spin, 20,000 times too fast. Its 20 activation energies are off by 7 kJ/mol (42%), which missed. In that order CCSD(T), which lacks that Ti case, is off by 6%, 16%, elevenfold, eightfold and 21%. Four more cases have no calculated rate. Nearly all the rates are of silanes and germanes, and none is of Mo, W, Ru, Rh or Ir, nor of an exchange between centres, a silylation, an addition to an oxo or a transfer of O."], "members": [{"member": "Al(CH3)2Cl + CH3OH → Al(CH3O)(CH3)Cl + CH4", "note": "Its own record has doubts.", "ωB97M-V": -22.5, "PW6B95-D3(BJ)": -21.8, "PBE0-D3(BJ)": -30.6, "r²SCAN-D4": -41.4}, {"member": "Al(CH3)3 + CH3OH → Al(CH3O)(CH3)2 + CH4", "note": "Its own record has doubts.", "ωB97M-V": -21.6, "PW6B95-D3(BJ)": -20.4, "PBE0-D3(BJ)": -29.2, "r²SCAN-D4": -40.3}, {"member": "Al(CH3CH(CH3)O)(CH3)2 + CH3OH → Al(CH3CH(CH3)O)(CH3O)(CH3) + CH4", "note": "Its own record has doubts.", "ωB97M-V": -14.9, "PW6B95-D3(BJ)": -13.6, "PBE0-D3(BJ)": -22.9, "r²SCAN-D4": -33.8}, {"member": "Al(CH3CH(CH3)O)(CH3O)(CH3) + CH3OH → Al(CH3CH(CH3)O)(CH3O)2 + CH4", "note": "Its own record has doubts.", "ωB97M-V": -12.0, "PW6B95-D3(BJ)": -10.5, "PBE0-D3(BJ)": -20.0, "r²SCAN-D4": -31.2}, {"member": "Al(CH3O)(CH3)2 + CH3OH → Al(CH3O)2(CH3) + CH4", "note": "Its own record has doubts.", "ωB97M-V": -14.5, "PW6B95-D3(BJ)": -13.4, "PBE0-D3(BJ)": -22.5, "r²SCAN-D4": -33.7}, {"member": "Al(CH3O)(CH3)Cl + CH3OH → Al(CH3O)2Cl + CH4", "note": "Its own record has doubts.", "ωB97M-V": -12.7, "PW6B95-D3(BJ)": -12.1, "PBE0-D3(BJ)": -21.5, "r²SCAN-D4": -32.1}, {"member": "Al(CH3O)2(CH3) + CH3OH → Al(CH3O)3 + CH4", "note": "Its own record has doubts.", "ωB97M-V": -9.2, "PW6B95-D3(BJ)": -8.6, "PBE0-D3(BJ)": -17.8, "r²SCAN-D4": -28.6}, {"member": "AlH(CH3)2 + CH3OH → AlH(CH3O)(CH3) + CH4", "note": "Its own record has doubts.", "ωB97M-V": -21.3, "PW6B95-D3(BJ)": -20.7, "PBE0-D3(BJ)": -29.6, "r²SCAN-D4": -40.7}, {"member": "AlH(CH3O)(CH3) + CH3OH → AlH(CH3O)2 + CH4", "note": "Its own record has doubts.", "ωB97M-V": -12.7, "PW6B95-D3(BJ)": -12.2, "PBE0-D3(BJ)": -21.1, "r²SCAN-D4": -32.3}, {"member": "B(CH3)(OCH3)2 + CH3OH → B(OCH3)3 + CH4", "ωB97M-V": 136.2, "PW6B95-D3(BJ)": 140.1, "PBE0-D3(BJ)": 128.9, "r²SCAN-D4": 121.4}, {"member": "B(CH3)2(OCH3) + CH3OH → B(CH3)(OCH3)2 + CH4", "ωB97M-V": 114.6, "PW6B95-D3(BJ)": 117.1, "PBE0-D3(BJ)": 106.2, "r²SCAN-D4": 99.3}, {"member": "B(CH3)3 + CH3OH → B(CH3)2(OCH3) + CH4", "ωB97M-V": 77.3, "PW6B95-D3(BJ)": 77.8, "PBE0-D3(BJ)": 68.2, "r²SCAN-D4": 62.9}, {"member": "Ga(CH3)3 + CH3OH → Ga(CH3O)(CH3)2 + CH4", "ωB97M-V": 31.8, "PW6B95-D3(BJ)": 34.1, "PBE0-D3(BJ)": 24.4, "r²SCAN-D4": 11.5}, {"member": "Ga(CH3O)(CH3)2 + CH3OH → Ga(CH3O)2(CH3) + CH4", "ωB97M-V": 49.2, "PW6B95-D3(BJ)": 51.0, "PBE0-D3(BJ)": 42.0, "r²SCAN-D4": 30.5}, {"member": "Ga(CH3O)2(CH3) + CH3OH → Ga(CH3O)3 + CH4", "ωB97M-V": 66.7, "PW6B95-D3(BJ)": 70.0, "PBE0-D3(BJ)": 58.9, "r²SCAN-D4": 47.1}, {"member": "In(CH3)3 + CH3OH → In(CH3O)(CH3)2 + CH4", "ωB97M-V": 32.1, "PW6B95-D3(BJ)": 34.6, "PBE0-D3(BJ)": 25.4, "r²SCAN-D4": 11.0}, {"member": "In(CH3O)(CH3)2 + CH3OH → In(CH3O)2(CH3) + CH4", "ωB97M-V": 52.1, "PW6B95-D3(BJ)": 54.8, "PBE0-D3(BJ)": 46.2, "r²SCAN-D4": 34.3}, {"member": "In(CH3O)2(CH3) + CH3OH → In(CH3O)3 + CH4", "ωB97M-V": 73.6, "PW6B95-D3(BJ)": 78.5, "PBE0-D3(BJ)": 67.1, "r²SCAN-D4": 53.7}, {"member": "Nb(CH3)3Cl2 + CH3OH → Nb(CH3O)(CH3)2Cl2 + CH4", "ωB97M-V": 30.5, "PW6B95-D3(BJ)": 31.7, "PBE0-D3(BJ)": 26.4, "r²SCAN-D4": 18.0}, {"member": "Pt(CH3)2(CO)2 + CH3OH → Pt(CH3O)(CH3)(CO)2 + CH4", "ωB97M-V": 164.8, "PW6B95-D3(BJ)": 163.4, "PBE0-D3(BJ)": 153.8, "r²SCAN-D4": 134.1}, {"member": "Pt(CH3)2(cod) + CH3OH → Pt(CH3O)(CH3)(cod) + CH4 (cod is 1,5-cyclooctadiene, C8H12)", "ωB97M-V": 123.5, "PW6B95-D3(BJ)": 123.9, "PBE0-D3(BJ)": 115.5, "r²SCAN-D4": 103.8}, {"member": "Pt(CH3)3Cp + CH3OH → Pt(CH3O)(CH3)2Cp + CH4 (Cp is cyclopentadienyl, C5H5)", "ωB97M-V": 182.1, "PW6B95-D3(BJ)": 184.1, "PBE0-D3(BJ)": 167.7, "r²SCAN-D4": 146.7}, {"member": "Pt(CH3O)(CH3)(cod) + CH3OH → Pt(CH3O)2(cod) + CH4 (cod is 1,5-cyclooctadiene, C8H12)", "note": "Its own record has doubts.", "ωB97M-V": 159.9, "PW6B95-D3(BJ)": 159.1, "PBE0-D3(BJ)": 150.8, "r²SCAN-D4": 137.4}, {"member": "Pt(CH3O)(CH3)2Cp + CH3OH → Pt(CH3O)2(CH3)Cp + CH4 (Cp is cyclopentadienyl, C5H5)", "note": "Its own record has doubts.", "ωB97M-V": 161.3, "PW6B95-D3(BJ)": 162.1, "PBE0-D3(BJ)": 146.1, "r²SCAN-D4": 126.2}, {"member": "Pt(CH3O)(MeCp)(CH3)2 + CH3OH → Pt(CH3O)2(MeCp)(CH3) + CH4 (MeCp is methylcyclopentadienyl, C6H7)", "note": "Its own record has doubts.", "ωB97M-V": 164.5, "PW6B95-D3(BJ)": 165.1, "PBE0-D3(BJ)": 148.4, "r²SCAN-D4": 128.7}, {"member": "Pt(CH3O)2(CH3)Cp + CH3OH → Pt(CH3O)3Cp + CH4 (Cp is cyclopentadienyl, C5H5)", "note": "Its own record has doubts.", "ωB97M-V": 180.6, "PBE0-D3(BJ)": 162.8, "r²SCAN-D4": 137.1}, {"member": "Pt(MeCp)(CH3)3 + CH3OH → Pt(CH3O)(MeCp)(CH3)2 + CH4 (MeCp is methylcyclopentadienyl, C6H7)", "note": "Its own record has doubts.", "ωB97M-V": 179.1, "PBE0-D3(BJ)": 163.8, "r²SCAN-D4": 142.0}, {"member": "Ru(CH3)Cp(CO)2 + CH3OH → Ru(CH3O)Cp(CO)2 + CH4 (Cp is cyclopentadienyl, C5H5)", "ωB97M-V": 152.2, "PW6B95-D3(BJ)": 158.3, "PBE0-D3(BJ)": 142.9, "r²SCAN-D4": 142.5}, {"member": "Si(CH3)(N(CH3)2)(OCH3)2 + CH3OH → Si(N(CH3)2)(OCH3)3 + CH4", "ωB97M-V": 159.3, "PW6B95-D3(BJ)": 157.2, "PBE0-D3(BJ)": 155.1, "r²SCAN-D4": 144.7}, {"member": "Si(CH3)(OCH3)3 + CH3OH → Si(OCH3)4 + CH4", "ωB97M-V": 157.6, "PW6B95-D3(BJ)": 155.5, "PBE0-D3(BJ)": 152.1, "r²SCAN-D4": 141.9}, {"member": "Si(CH3)2(N(CH3)2)(OCH3) + CH3OH → Si(CH3)(N(CH3)2)(OCH3)2 + CH4", "ωB97M-V": 161.4, "PW6B95-D3(BJ)": 162.9, "PBE0-D3(BJ)": 160.5, "r²SCAN-D4": 151.8}, {"member": "Si(CH3)2(OCH3)2 + CH3OH → Si(CH3)(OCH3)3 + CH4", "ωB97M-V": 159.8, "PW6B95-D3(BJ)": 160.7, "PBE0-D3(BJ)": 156.9, "r²SCAN-D4": 148.2}, {"member": "Si(CH3)3(N(CH3)2) + CH3OH → Si(CH3)2(N(CH3)2)(OCH3) + CH4", "ωB97M-V": 172.0, "PW6B95-D3(BJ)": 173.2, "PBE0-D3(BJ)": 169.6, "r²SCAN-D4": 160.5}, {"member": "Si(CH3)3(OCH3) + CH3OH → Si(CH3)2(OCH3)2 + CH4", "ωB97M-V": 158.7, "PW6B95-D3(BJ)": 160.9, "PBE0-D3(BJ)": 156.6, "r²SCAN-D4": 149.6}, {"member": "Si(CH3)4 + CH3OH → Si(CH3)3(OCH3) + CH4", "ωB97M-V": 185.0, "PW6B95-D3(BJ)": 187.5, "PBE0-D3(BJ)": 182.4, "r²SCAN-D4": 175.4}, {"member": "SiCl(CH3)(OCH3)2 + CH3OH → SiCl(OCH3)3 + CH4", "ωB97M-V": 152.6, "PW6B95-D3(BJ)": 152.2, "PBE0-D3(BJ)": 148.4, "r²SCAN-D4": 140.6}, {"member": "SiCl(CH3)2(OCH3) + CH3OH → SiCl(CH3)(OCH3)2 + CH4", "ωB97M-V": 152.0, "PW6B95-D3(BJ)": 152.7, "PBE0-D3(BJ)": 148.1, "r²SCAN-D4": 141.0}, {"member": "SiCl(CH3)3 + CH3OH → SiCl(CH3)2(OCH3) + CH4", "ωB97M-V": 154.9, "PW6B95-D3(BJ)": 156.1, "PBE0-D3(BJ)": 151.1, "r²SCAN-D4": 145.4}, {"member": "SiH(CH3)(OCH3)2 + CH3OH → SiH(OCH3)3 + CH4", "ωB97M-V": 148.8, "PW6B95-D3(BJ)": 148.0, "PBE0-D3(BJ)": 141.1, "r²SCAN-D4": 134.5}, {"member": "SiH(CH3)2(OCH3) + CH3OH → SiH(CH3)(OCH3)2 + CH4", "ωB97M-V": 149.9, "PW6B95-D3(BJ)": 151.9, "PBE0-D3(BJ)": 145.7, "r²SCAN-D4": 139.5}, {"member": "SiH(CH3)3 + CH3OH → SiH(CH3)2(OCH3) + CH4", "ωB97M-V": 170.7, "PW6B95-D3(BJ)": 172.2, "PBE0-D3(BJ)": 165.6, "r²SCAN-D4": 159.6}, {"member": "Sn(CH3)4 + CH3OH → Sn(CH3O)(CH3)3 + CH4", "ωB97M-V": 130.4, "PW6B95-D3(BJ)": 131.0, "PBE0-D3(BJ)": 123.6, "r²SCAN-D4": 109.3}, {"member": "Sn(CH3O)(CH3)3 + CH3OH → Sn(CH3O)2(CH3)2 + CH4", "ωB97M-V": 108.2, "PW6B95-D3(BJ)": 110.2, "PBE0-D3(BJ)": 103.5, "r²SCAN-D4": 88.9}, {"member": "Sn(CH3O)2(CH3)2 + CH3OH → Sn(CH3O)3(CH3) + CH4", "ωB97M-V": 116.8, "PW6B95-D3(BJ)": 118.1, "PBE0-D3(BJ)": 111.1, "r²SCAN-D4": 95.3}, {"member": "Sn(CH3O)3(CH3) + CH3OH → Sn(CH3O)4 + CH4", "ωB97M-V": 121.0, "PW6B95-D3(BJ)": 123.7, "PBE0-D3(BJ)": 114.4, "r²SCAN-D4": 97.1}, {"member": "Ta(CH3)3Cl2 + CH3OH → Ta(CH3O)(CH3)2Cl2 + CH4", "ωB97M-V": 26.6, "PW6B95-D3(BJ)": 29.4, "PBE0-D3(BJ)": 25.0, "r²SCAN-D4": 17.9}, {"member": "Ta(CH3O)(CH3)2Cl2 + CH3OH → Ta(CH3O)2(CH3)Cl2 + CH4", "ωB97M-V": 12.1, "PW6B95-D3(BJ)": 16.9, "PBE0-D3(BJ)": 12.1, "r²SCAN-D4": 3.0}, {"member": "Ta(CH3O)2(CH3)Cl2 + CH3OH → Ta(CH3O)3Cl2 + CH4", "ωB97M-V": 1.7, "PW6B95-D3(BJ)": 6.7, "PBE0-D3(BJ)": 0.8, "r²SCAN-D4": -9.2}, {"member": "Ti(CH3)2Cp2 + CH3OH → Ti(CH3O)(CH3)Cp2 + CH4 (Cp is cyclopentadienyl, C5H5)", "ωB97M-V": 71.5, "PW6B95-D3(BJ)": 58.6, "PBE0-D3(BJ)": 61.1, "r²SCAN-D4": 45.9}, {"member": "Ti(CH3)Cl3 + CH3OH → Ti(CH3O)Cl3 + CH4", "ωB97M-V": 39.8, "PW6B95-D3(BJ)": 33.8, "PBE0-D3(BJ)": 24.0, "r²SCAN-D4": 11.4}, {"member": "W(CH3)6 + CH3OH → W(CH3O)(CH3)5 + CH4", "ωB97M-V": 38.8, "PW6B95-D3(BJ)": 40.4, "PBE0-D3(BJ)": 40.9, "r²SCAN-D4": 27.1}, {"member": "Zn(CH3)2 + CH3OH → Zn(CH3O)(CH3) + CH4", "ωB97M-V": 67.5, "PW6B95-D3(BJ)": 67.2, "PBE0-D3(BJ)": 58.6, "r²SCAN-D4": 49.0}], "agreement": {"margin": 4.0, "all methods": {"on_each_member's_sign": {"agree": 50, "disagree": 1, "too_close_to_tell": 1}, "on_each_pair's_order": {"agree": 1162, "disagree": 54, "too_close_to_tell": 110}}, "PBE0-D3(BJ) against ωB97M-V": {"on_each_member's_sign": {"agree": 51, "disagree": 0, "too_close_to_tell": 1}, "on_each_pair's_order": {"agree": 1208, "disagree": 6, "too_close_to_tell": 112}, "mean_difference": -7.1, "mean_absolute_difference_as_percent_of_the_mean_size": 7.3, "mean_absolute_difference_in_changes_between_members_as_percent_of_their_mean_size": 5.7}, "r²SCAN-D4 against ωB97M-V": {"on_each_member's_sign": {"agree": 50, "disagree": 0, "too_close_to_tell": 2}, "on_each_pair's_order": {"agree": 1166, "disagree": 49, "too_close_to_tell": 111}, "mean_difference": -18.6, "mean_absolute_difference_as_percent_of_the_mean_size": 19.0, "mean_absolute_difference_in_changes_between_members_as_percent_of_their_mean_size": 10.6}, "PW6B95-D3(BJ) against ωB97M-V": {"on_each_member's_sign": {"agree": 49, "disagree": 0, "too_close_to_tell": 1}, "on_each_pair's_order": {"agree": 1136, "disagree": 1, "too_close_to_tell": 88}, "mean_difference": 1.03, "mean_absolute_difference_as_percent_of_the_mean_size": 2.2, "mean_absolute_difference_in_changes_between_members_as_percent_of_their_mean_size": 3.2}}}]}